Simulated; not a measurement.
{"subject": "Segregation of In to the Σ3 (112)[1-10] symmetric tilt boundary of Cu (fcc)", "series": ["Guests at the Σ3 (112)[1-10] symmetric tilt boundary of Cu (fcc), in which the guest changes", "In at the grain boundaries of Cu (fcc), in which the boundary changes", "In at the Σ3 (112)[1-10] symmetric tilt boundary of fcc metals, in which the host changes"], "method": "Plane-wave PAW r²SCAN, at a cutoff of 450 eV, with no spin–orbit coupling, zero-point energy or entropy. The periodic cell has 232 sites and one guest for every 0.63 nm² of the boundary, 8.0 Å from its images. Its size is fixed, and its second boundary, whose atoms are held, is 21.3 Å away. The learned potential PET-MAD proposed forms at the boundary from 25 starts. r²SCAN relaxed 7 of those forms, mostly the likeliest to be lowest. The perfect crystal, in a cell of 108 sites, was searched likewise. The starts had the guest both on sites and in holes, and an atom that it replaces goes to the perfect crystal. A guest beside a vacancy wasn't tried, and a large one may lie lower there. Relaxations ran to 0.015 eV/Å, looser than the program's default, on 6 k-points with a Gaussian smearing of 0.25 eV. Each energy is a single point on 21 k-points, at a smearing of 0.15 eV, with a search for lower electronic states, extrapolated to no smearing. In those the program solves a few k-points and interpolates to the rest, which isn't its default, and the search's trials take a coarser mesh. The other cells' meshes are about as dense. The other methods are such single points on r²SCAN's lowest structures, scaled to their own volume of Cu: PBEsol (360 eV, lengths × 0.9964) and RPBE (360 eV, lengths × 1.0269). Neighbours are an element's atoms up to 1.25 times as far as its nearest. A segregation energy is a form's energy less that of the guest's lowest form in the perfect crystal, so a negative one means that the boundary binds it. Whether the guest would dissolve or precipitate isn't tested.", "known_errors": "In our tests on 14 cases in metals, twice the area moved the lowest segregation energy by 0.04 eV on average (6% of the mean size, and at most 0.20 eV), and the change in the work of separation by 0.05 eV on average (5% of the mean size, and at most 0.39 eV). Harder searches on other potentials found a form over 0.05 eV lower, in the bulk or at the boundary, in none of 40 random cases, and on the faces in 1 of 40.", "lab_check": "This sort missed its lab check, of segregation energies in metals. Differences between guests' enthalpies in one metal were off by 0.43 eV, or 139% of their measured size. The median of three of our higher-energy boundaries stood for a polycrystal. Ours is the lowest site's energy at 0 K, while a measurement is made hot, and averages over many sites.", "clean_boundary": {"method": "r²SCAN", "crystal": "fcc", "sigma": 3, "disorientation_deg": 60.0, "energy_J_m2": 0.657, "excess_volume_A": 0.1, "work_of_separation_J_m2": 2.94, "roomiest_hole_radius_A": 1.91, "roomiest_hole_radius_in_the_bulk_A": 1.79, "repeat_in_coincidence_cells": 1, "found_by": "A search of 1,000 trials on interatomic potentials, ranked by the learned PET-MAD, varied the grains' slide, the boundary's number of atoms and its repeat, at the crystal's composition. r²SCAN relaxed the lowest candidates, and this is the lowest of those that ended soundly, or the simplest that ties with it."}, "in_the_perfect_crystal": [{"form": "in place of Cu", "r²SCAN": {"site_without_the_guest": {"neighbours": "12 Cu at a mean 2.53 Å", "Voronoi_volume_A3": 11.4}, "guest_to_neighbours_A": {"Cu": [2.61, 2.62, 2.62, 2.62, 2.62, 2.62, 2.62, 2.62, 2.62, 2.62, 2.62, 2.62]}, "guest_Voronoi_volume_A3": 12.6, "largest_move_of_the_host_A": 0.09, "guest_Bader_charge_e": 0.42}}], "at_the_boundary": [{"form": "in place of Cu, 0.9 Å from the plane", "such_places_per_nm2": 6.39, "r²SCAN": {"site_without_the_guest": {"neighbours": "12 Cu at a mean 2.58 Å", "Voronoi_volume_A3": 12.0}, "guest_to_neighbours_A": {"Cu": [2.56, 2.59, 2.59, 2.62, 2.62, 2.63, 2.63, 2.66, 2.88, 2.88, 2.95, 2.96, 3.0]}, "guest_Voronoi_volume_A3": 13.9, "largest_move_of_the_host_A": 0.34, "guest_Bader_charge_e": 0.47, "segregation_energy_eV": -0.37}}, {"form": "in place of Cu, 1.6 Å from the plane (the roomiest site)", "such_places_per_nm2": 6.39, "r²SCAN": {"site_without_the_guest": {"neighbours": "13 Cu at a mean 2.60 Å", "Voronoi_volume_A3": 12.1}, "guest_to_neighbours_A": {"Cu": [2.6, 2.6, 2.6, 2.6, 2.63, 2.63, 2.68, 2.68, 2.73, 2.75, 2.75, 2.85, 2.85]}, "guest_Voronoi_volume_A3": 13.3, "largest_move_of_the_host_A": 0.14, "guest_Bader_charge_e": 0.42, "segregation_energy_eV": -0.35}}, {"form": "in place of Cu, 3.2 Å from the plane", "such_places_per_nm2": 6.39, "r²SCAN": {"site_without_the_guest": {"neighbours": "13 Cu at a mean 2.61 Å", "Voronoi_volume_A3": 12.0}, "guest_to_neighbours_A": {"Cu": [2.56, 2.56, 2.56, 2.61, 2.61, 2.64, 2.64, 2.79, 2.79, 2.82, 2.82, 2.86, 2.87]}, "guest_Voronoi_volume_A3": 13.4, "largest_move_of_the_host_A": 0.21, "guest_Bader_charge_e": 0.45, "segregation_energy_eV": -0.29}}, {"form": "in place of Cu, on the plane", "such_places_per_nm2": 6.39, "r²SCAN": {"site_without_the_guest": {"neighbours": "11 Cu at a mean 2.51 Å", "Voronoi_volume_A3": 11.7}, "guest_to_neighbours_A": {"Cu": [2.57, 2.6, 2.6, 2.62, 2.62, 2.63, 2.65, 2.65, 2.65, 2.65, 2.79]}, "guest_Voronoi_volume_A3": 13.6, "largest_move_of_the_host_A": 0.48, "guest_Bader_charge_e": 0.44, "segregation_energy_eV": -0.21}}, {"form": "in place of Cu, 2.5 Å from the plane", "such_places_per_nm2": 6.39, "r²SCAN": {"site_without_the_guest": {"neighbours": "11 Cu at a mean 2.51 Å", "Voronoi_volume_A3": 11.7}, "guest_to_neighbours_A": {"Cu": [2.52, 2.58, 2.58, 2.62, 2.63, 2.64, 2.64, 2.65, 2.65, 2.65, 2.65]}, "guest_Voronoi_volume_A3": 13.3, "largest_move_of_the_host_A": 0.2, "guest_Bader_charge_e": 0.44, "segregation_energy_eV": -0.12}}, {"form": "in place of Cu, 1.1 Å from the plane", "such_places_per_nm2": 6.39, "r²SCAN": {"site_without_the_guest": {"neighbours": "11 Cu at a mean 2.50 Å", "Voronoi_volume_A3": 11.6}, "guest_to_neighbours_A": {"Cu": [2.56, 2.56, 2.58, 2.58, 2.59, 2.61, 2.61, 2.61, 2.61, 2.66, 2.67]}, "guest_Voronoi_volume_A3": 13.1, "largest_move_of_the_host_A": 0.25, "guest_Bader_charge_e": 0.42, "segregation_energy_eV": -0.04}}, {"form": "in place of Cu, 0.9 Å from the plane (the tightest site)", "such_places_per_nm2": 6.39, "r²SCAN": {"site_without_the_guest": {"neighbours": "12 Cu at a mean 2.51 Å", "Voronoi_volume_A3": 11.0}, "guest_to_neighbours_A": {"Cu": [2.55, 2.55, 2.56, 2.56, 2.59, 2.59, 2.59, 2.59, 2.62, 2.62, 2.62, 2.78]}, "guest_Voronoi_volume_A3": 12.4, "largest_move_of_the_host_A": 0.39, "guest_Bader_charge_e": 0.4, "segregation_energy_eV": 0.26}}], "lowest_form": {"segregation_energy_eV": {"r²SCAN": -0.37, "PBEsol": -0.36, "RPBE": -0.32}, "agreement": "The methods agree on the sign. In r²SCAN, PBEsol and RPBE the boundary binds the guest. They span 0.05 eV, or 14% of the largest."}, "cohesion": {"method": "The cell is parted at the weakest cut that was found for the clean boundary (others may be as weak) by 13 Å of vacuum, with a dipole correction, and relaxed. The change in the work of separation is the guest's energy on the faces less that in its lowest form at the boundary (Rice and Wang's measure), so a positive one strengthens it and a negative one embrittles it. This is ideal brittle parting, with no plasticity, and it matters only as far as the guest gathers there. r²SCAN relaxed 4 of the potential's forms on the faces.", "lab_check": "This sort passed its lab check, of the sign of a guest's effect on cohesion in metals. Most of those measurements are loose, and the size of the change is unchecked.", "with_the_guest_in_its_lowest_form_on_or_just_under_either_face": {"form": "in place of Cu, 0.5 Å beyond the outermost plane of a face", "r²SCAN": {"site_without_the_guest": {"neighbours": "7 Cu at a mean 2.48 Å"}, "guest_off_that_site_A": 0.5, "guest_to_neighbours_A": {"Cu": [2.63, 2.63, 2.71, 2.73, 2.73, 2.85, 2.85]}, "largest_move_of_the_host_A": 0.1, "guest_Bader_charge_e": 0.31, "change_in_work_function_eV": -0.02, "segregation_energy_eV": -1.29}, "change_in_work_of_separation_eV_per_guest": {"r²SCAN": -0.92, "PBEsol": -0.91, "RPBE": -0.74}, "at_this_coverage": {"r²SCAN": {"J_m2": -0.24, "percent_of_the_clean_work": -8.0}}, "agreement": "The methods agree on the sign. In r²SCAN, PBEsol and RPBE it lowers the work of separation of the boundary. They span 0.18 eV, or 20% of the largest."}, "with_the_guest_left_where_that_cut_finds_it": {"form": "in place of Cu, 0.6 Å beneath the outermost plane of a face, though open to the vacuum", "r²SCAN": {"site_without_the_guest": {"neighbours": "10 Cu at a mean 2.53 Å", "Voronoi_volume_A3": 14.7}, "guest_off_that_site_A": 0.69, "guest_to_neighbours_A": {"Cu": [2.5, 2.56, 2.56, 2.65, 2.65, 2.8, 2.8, 3.0]}, "largest_move_of_the_host_A": 0.37, "guest_Bader_charge_e": 0.39, "change_in_work_function_eV": -0.02, "segregation_energy_eV": -0.85}, "change_in_work_of_separation_eV_per_guest": {"r²SCAN": -0.48, "PBEsol": -0.47, "RPBE": -0.37}, "at_this_coverage": {"r²SCAN": {"J_m2": -0.12, "percent_of_the_clean_work": -4.2}}, "agreement": "The methods agree on the sign. In r²SCAN, PBEsol and RPBE it lowers the work of this parting, which isn't the easiest. They span 0.11 eV, or 23% of the largest."}}, "structure": {"about": "The lowest form at the boundary, relaxed in r²SCAN, in Å, from the guest outwards. The boundary is normal to z.", "cell": [[5.057, 6.193, 0.0], [-5.057, 6.193, 0.0], [0.0, 0.0, 42.538]], "atoms": "In 0.00 0.00 0.00; Cu 0.00 2.28 -1.17; Cu 1.29 -2.24 -0.09; Cu -1.30 -2.24 -0.09; Cu 2.60 -0.08 0.26; Cu -2.60 -0.08 0.26; Cu -1.29 1.95 1.20; Cu 1.29 1.95 1.20; Cu 0.00 -1.64 -2.10; Cu -1.27 -0.15 2.58; Cu 1.28 -0.15 2.58; Cu 1.25 0.56 -2.62; Cu -1.25 0.56 -2.62; Cu 0.00 -2.23 2.01; Cu 2.51 2.07 -1.04; Cu -2.51 2.07 -1.04; Cu 2.53 -1.53 -2.04; Cu -2.53 -1.53 -2.04; Cu 0.00 1.89 3.38; Cu -2.52 -2.21 2.01; Cu 2.52 -2.21 2.01; Cu 1.26 4.04 -0.08; Cu -1.26 4.04 -0.08; Cu 0.00 -4.11 -1.05; Cu 0.00 2.62 -3.51; Cu 0.00 3.98 2.00; Cu -3.80 -0.15 2.56; Cu 3.80 -0.15 2.56; Cu 3.78 0.56 -2.59; Cu -3.79 0.56 -2.59; Cu -2.53 1.89 3.38; Cu 2.54 1.89 3.38; Cu -1.25 -4.30 1.19; Cu 1.25 -4.30 1.19; Cu 1.27 -1.52 -4.19; Cu -1.27 -1.52 -4.19; Cu 0.01 -0.18 4.79; Cu -1.26 -2.24 4.13; Cu 1.27 -2.24 4.13; Cu 0.00 0.55 -4.86; Cu 2.53 2.61 -3.43; Cu -2.53 2.61 -3.43; Cu 0.00 -3.63 -3.47; Cu 0.00 4.68 -2.05; Cu -2.53 -0.19 4.79; Cu 2.54 -0.19 4.79; Cu 0.00 -4.31 3.39; Cu -2.53 0.56 -4.84; Cu 2.53 0.56 -4.84; Cu 3.79 -1.50 -4.18; Cu -3.79 -1.50 -4.18; Cu -1.26 3.95 4.13; Cu 1.27 3.95 4.13; Cu -1.26 1.86 5.56; Cu 1.27 1.86 5.56; Cu 0.00 6.14 0.19; Cu -1.27 2.62 -5.64; Cu 1.28 2.62 -5.64; Cu 0.00 -1.51 -6.35; Cu 0.01 -2.27 6.29; Cu -1.26 -3.58 -5.63; Cu 1.27 -3.58 -5.63; Cu -2.53 -1.50 -6.35; Cu 2.53 -1.50 -6.35; Cu -1.26 -0.21 6.99; Cu 1.27 -0.21 6.99; Cu -2.52 -2.27 6.29; Cu 2.54 -2.27 6.29; Cu -1.26 -4.33 5.56; Cu 1.27 -4.33 5.56; Cu -1.26 0.55 -7.05; Cu 1.27 0.55 -7.05; Cu 0.01 3.92 6.29; Cu 0.00 -5.65 -4.85; Cu 0.01 6.01 4.79; Cu 0.00 4.68 -6.35; Cu 0.01 1.84 7.73; Cu -3.79 -0.21 6.99; Cu 3.80 -0.21 6.99; Cu -3.79 0.55 -7.05; Cu 3.80 0.55 -7.05; Cu 0.00 2.62 -7.81; Cu -2.52 1.84 7.74; Cu 2.54 1.84 7.74; Cu 0.00 -3.57 -7.81; Cu -2.53 2.62 -7.81; Cu 2.54 2.62 -7.81; Cu -1.26 -1.51 -8.53; Cu 1.27 -1.51 -8.53; Cu -1.26 -2.30 8.46; Cu 1.27 -2.30 8.46; Cu 0.01 -4.36 7.74; Cu 0.01 -0.24 9.17; Cu 0.01 0.56 -9.24; Cu -1.26 3.90 8.46; Cu 1.27 3.90 8.46; Cu -3.79 -1.51 -8.52; Cu 3.80 -1.51 -8.52; Cu -2.52 -0.24 9.18; Cu 2.54 -0.24 9.18; Cu -2.52 0.56 -9.24; Cu 2.54 0.56 -9.24; Cu -1.25 1.81 9.92; Cu 1.27 1.81 9.92; Cu -1.26 2.62 -9.99; Cu 1.27 2.62 -9.99; Cu -1.26 -3.57 -9.99; Cu 1.27 -3.57 -9.99; Cu 0.01 -1.50 -10.70; Cu 0.01 -5.63 -9.24; Cu 0.01 -2.33 10.64; Cu -1.25 -4.38 9.92; Cu 1.27 -4.38 9.92; Cu 0.01 5.95 9.18; Cu -2.52 -1.50 -10.70; Cu 2.54 -1.50 -10.70; Cu -2.52 -2.33 10.64; Cu 2.54 -2.33 10.64; Cu 0.01 3.87 10.64; Cu -1.25 -0.27 11.35; Cu 1.28 -0.27 11.35; Cu -1.26 0.56 -11.43; Cu 1.27 0.56 -11.43; Cu 0.01 4.69 -10.70; Cu -3.78 -0.27 11.35; Cu 3.80 -0.27 11.35; Cu -3.78 0.56 -11.43; Cu 3.80 0.56 -11.43; Cu 0.01 1.79 12.10; Cu 0.01 2.63 -12.18; Cu -2.52 1.79 12.10; Cu 2.54 1.79 12.10; Cu 0.01 -3.57 -12.18; Cu -2.52 2.63 -12.18; Cu 2.54 2.63 -12.18; Cu 0.01 -4.41 12.10; Cu -1.25 -1.50 -12.88; Cu 1.27 -1.50 -12.88; Cu -1.25 -2.35 12.82; Cu 1.28 -2.35 12.82; Cu -1.25 3.84 12.82; Cu 1.28 3.84 12.82; Cu -3.78 -1.50 -12.88; Cu 3.80 -1.50 -12.88; Cu 0.01 -0.29 13.53; Cu 0.01 0.57 -13.61; Cu -2.51 -0.29 13.53; Cu 2.54 -0.29 13.53; Cu -2.52 0.57 -13.61; Cu 2.54 0.57 -13.61; Cu -1.25 1.76 14.30; Cu 1.28 1.76 14.30; Cu -1.25 2.63 -14.39; Cu 1.28 2.63 -14.39; Cu 0.01 -5.63 -13.61; Cu 0.01 5.90 13.53; Cu -1.25 -3.57 -14.39; Cu 1.28 -3.57 -14.39; Cu -1.25 -4.43 14.30; Cu 1.28 -4.43 14.30; Cu 0.01 -1.51 -15.03; Cu 0.01 -2.38 14.99; Cu -2.51 -1.51 -15.03; Cu 2.54 -1.51 -15.03; Cu -2.51 -2.38 14.99; Cu 2.54 -2.38 14.99; Cu 0.01 3.81 14.99; Cu -1.25 -0.32 15.69; Cu 1.28 -0.32 15.69; Cu 0.01 4.69 -15.03; Cu -1.25 0.57 -15.79; Cu 1.28 0.57 -15.79; Cu -3.78 -0.32 15.69; Cu 3.81 -0.32 15.69; Cu -3.78 0.57 -15.79; Cu 3.81 0.57 -15.79; Cu 0.02 1.73 16.52; Cu -2.51 1.73 16.52; Cu 2.54 1.73 16.52; Cu 0.02 2.61 -16.62; Cu 0.02 -3.58 -16.62; Cu -2.51 2.61 -16.62; Cu 2.54 2.61 -16.62; Cu 0.02 -4.46 16.52; Cu -1.25 -1.52 -17.16; Cu 1.28 -1.52 -17.16; Cu -1.25 -2.42 17.14; Cu 1.28 -2.42 17.14; Cu -1.25 3.78 17.14; Cu 1.28 3.78 17.14; Cu -3.78 -1.52 -17.16; Cu 3.81 -1.52 -17.16; Cu 0.02 -0.35 17.84; Cu 0.02 0.54 -17.97; Cu -2.51 -0.35 17.84; Cu 2.55 -0.35 17.84; Cu -2.51 0.54 -17.97; Cu 2.55 0.54 -17.97; Cu 0.02 5.85 17.84; Cu 0.02 -5.65 -17.97; Cu -1.25 1.67 18.81; Cu 1.28 1.67 18.81; Cu -1.25 2.51 -18.93; Cu 1.28 2.51 -18.93; Cu 0.02 -1.59 -19.23; Cu -1.25 -3.68 -18.94; Cu 1.28 -3.68 -18.94; Cu -1.25 -4.53 18.81; Cu 1.28 -4.53 18.81; Cu 0.02 -2.40 19.25; Cu -2.51 -1.59 -19.23; Cu 2.55 -1.59 -19.23; Cu -2.51 -2.40 19.25; Cu 2.54 -2.40 19.25; Cu 0.02 3.79 19.25; Cu 0.02 4.60 -19.23; Cu -1.25 0.36 -20.15; Cu 1.28 0.36 -20.15; Cu 0.02 -0.04 20.23; Cu -2.51 -0.04 20.23; Cu 2.54 -0.04 20.23; Cu -3.78 0.36 -20.15; Cu 3.81 0.36 -20.15; Cu 0.02 6.16 20.23; Cu 0.02 2.19 21.24; Cu -1.25 -1.90 -21.25; Cu 1.28 -1.90 -21.25; Cu -2.51 2.19 21.24; Cu 2.54 2.19 21.24; Cu 0.02 -4.01 21.24; Cu -1.25 4.29 -21.25; Cu 1.28 4.29 -21.25"}, "run_times": ["relaxations with the learned potential PET-MAD, which propose the guest's sites, 3 runs (108 to 232 atoms): 190 to 653 s each on 16 vCPUs (AMD EPYC).", "r²SCAN relaxation, 4 runs (108 to 109 atoms): 95 to 339 s each on 8 vCPUs (AMD EPYC, Intel Xeon).", "r²SCAN single point, with a search for lower electronic states, in the DFT code, 2 runs (108 atoms): 354 to 466 s each on 16 vCPUs (AMD EPYC).", "PBEsol stresses of the perfect crystal, for its lattice, in the DFT code (1 atoms): 4 s on 16 vCPUs (AMD EPYC).", "PBEsol single point, with a search for lower electronic states, in the DFT code, 2 runs (108 atoms): 319 to 676 s each on 8 vCPUs (AMD EPYC, Intel Xeon).", "RPBE stresses of the perfect crystal, for its lattice, in the DFT code (1 atoms): 5 s on 16 vCPUs (AMD EPYC).", "RPBE single point, with a search for lower electronic states, in the DFT code, 2 runs (108 atoms): 466 to 721 s each on 8 vCPUs (AMD EPYC, Intel Xeon).", "r²SCAN relaxation, 10 runs (232 atoms): 402 to 945 s each on 16 vCPUs (AMD EPYC, AMD EPYC 9R45, Intel Xeon, Intel Xeon Platinum 8488C).", "r²SCAN single point, with a search for lower electronic states, in the DFT code, 2 runs (232 atoms): 106 to 165 s each on one H200.", "r²SCAN single point, with a search for lower electronic states, in the DFT code, 10 runs (232 atoms): 121 to 178 s each on one H100.", "PBEsol single point, with a search for lower electronic states, in the DFT code, 4 runs (232 atoms): 44 to 67 s each on one H100.", "PBEsol single point, with a search for lower electronic states, in the DFT code (232 atoms): 39 s on one H200.", "RPBE single point, with a search for lower electronic states, in the DFT code, 3 runs (232 atoms): 46 to 59 s each on one H100.", "RPBE single point, with a search for lower electronic states, in the DFT code, 2 runs (232 atoms): 42 to 58 s each on one H200.", "r²SCAN relaxation (232 atoms): 22 s on one H200.", "r²SCAN relaxation, 5 runs (232 to 233 atoms): 19 to 29 s each on one H100."]}